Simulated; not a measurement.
{"material": "I4/mcm Ta₂Ni(101) on P6₃mc AlN(10-10)", "family": "metals on semiconductors and insulators", "design": {"substrate": "AlN", "film": "Ta2Ni", "fit": 1}, "method": "One abrupt interface between two stoichiometric slabs in vacuum, at 0 K, with the film strained to the substrate. Indices are on the axes of each space group's standard setting. Each crystal was relaxed beforehand in r²SCAN+rVV10 in VASP. The learned potential PET-MAD ranked its faces and endings, and with D3 chose the arrangement, and but for magnetic metals and some other magnets set the film's thinning and inner displacements and each slab's far face, which DFT holds as they are. r²SCAN+rVV10 in our DFT code (PAW, 480 eV, dipole correction) relaxed up to 6 Å on each side of the interface, and the same atoms of each slab alone, for up to three pairs of endings. The values are those of the pair with the highest work of separation less the cost of its two cuts, which is the potential's less what the bare slabs gain in DFT. Band edges are those of the unstrained bulk crystals in HSE06, plus any spin–orbit shift from r²SCAN in VASP, lined up by the atoms' potentials in each slab's middle, and followed to the interface along any field there.", "check_against_measurements": {"summary": "The barriers were compared with published measurements on 249 pairs, whatever face was measured and with a pair's two barriers related by its measured gap, and were 0.45 eV off for electrons and 0.53 for holes (root mean square), with the largest misses on wide gaps. Their differences between two substrates under one metal beat predicting none, though for electrons only narrowly without the gaps of over 5 eV, but those between two metals on one substrate didn't: they were 0.44 eV off against 0.38, though 70% of those measured at 0.2 eV or more had the right sign. The works were compared with those of 62 pairs, mostly from liquid drops on ceramics or glass and then raised by 28% (the median by which the solid metals' calculated surface energies exceed their liquids' measured surface tensions), and were 0.76 J/m² too high on average, most of all on nitrides, SiC and diamond, and their differences were worse than predicting none (1.04 against 0.54 J/m²). The dipole is unchecked. Where two metals' barriers were calculated to differ by 0.65 eV or more, the measured difference was typically a third of that, so a ranking of metals is the calculation's, and may not hold in real contacts. The 25 electron barriers that were calculated at 0.6 eV or less, with 1.5 eV or more for holes, were 0.5 eV too low on average. About a fifth of the library was added after this comparison: most of its magnets, ordered alloys and semimetals, every crystal of over 24 atoms, and those with Pr, Nd or a noble gas. Eleven electron barriers with those metals, seven of them Cr's, were then 0.77 eV off, or 0.43 without Cr on BN, which was 2.2 eV too low. Three more were stopped unfinished.", "properties": {"electron barrier": {"bar": "missed, with an error in a change of substrate of 0.63 eV, against a bar of 0.40 and 1.31 for predicting no change", "least_change_taken_as_resolved": "0.65 eV"}, "hole barrier": {"bar": "missed, with an error in a change of substrate of 0.80 eV, against a bar of 0.40 and 1.71 for predicting no change", "least_change_taken_as_resolved": "0.8 eV"}}, "failed": {"a barrier's change between two metals on one substrate": "an error of 0.44 eV, against a bar of 0.40 and 0.38 for predicting no change", "work of separation": "an error in a change of 1.04 J/m², against a bar of 0.45 and 0.54 for predicting no change"}}, "known_limit": "Against measurements of liquid metals on crystals with a gap, this method's works of separation did worse than predicting no change. They are those of ideal, clean faces, and can be many times the measured ones, above all on diamond, SiC and nitrides.", "warnings": ["Nothing tests how far the two crystals would react in time, or whether this interface could be grown. Other faces, endings or oxygen contents can give very different values."], "substrate": {"formula": "AlN", "space_group": "P6_3mc", "lattice_lengths_A": [3.102, 3.102, 4.972], "face": "(10-10)", "cells_in_the_ending": 1, "outer_planes_before_relaxing": "AlN, AlN at 0.9 Å, AlN at 2.7 Å", "on_the_relaxed_bare_face": "each element's outermost atom lies at a depth of 0.0 Å for N and 0.2 Å for Al", "hse06_gap_eV": 5.64, "r2scan_rvv10_gap_without_spin_orbit_coupling_eV": 4.88, "spin_orbit_coupling_included": false, "bare_ionisation_energy_eV": 6.85, "bare_electron_affinity_eV": 1.21}, "film": {"formula": "Ta2Ni", "space_group": "I4/mcm", "lattice_lengths_A": [6.167, 6.167, 4.831], "face": "(101)", "cells_in_the_ending": 1, "outer_planes_before_relaxing": "Ta, Ni at 0.3 Å, Ta at 0.7 Å, Ta at 1.9 Å", "on_the_relaxed_bare_face": "each element's outermost atom lies at a depth of 0.0 Å for Ta and 0.2 Å for Ni", "note": "The lattice lengths are the unstrained crystal's, and the bare levels the strained film's.", "bare_work_function_eV": 4.46}, "fit": "4 cells of Ta₂Ni(101) on 6 of AlN(10-10), with [1-1-1] along [0001], in 92.5 Å² and 252 atoms; the film is strained by −0.1% and −4.1% in the plane and +1.9% along its normal", "values": {"electron_barrier_eV": 2.39, "hole_barrier_eV": 3.26, "work_of_separation_J_per_m2": 2.88, "shortest_distance_across_A": 2.0, "interface_dipole_eV": 0.86}, "standard_errors": {}, "definitions": {"electron_barrier_eV": "The substrate's conduction edge less the Fermi level.", "hole_barrier_eV": "The Fermi level less the substrate's valence edge.", "work_of_separation_J_per_m2": "The energy to part the interface into two relaxed slabs, with the film still strained.", "shortest_distance_across_A": "The shortest distance between an atom of the substrate and one of the film.", "interface_dipole_eV": "How far joining raises the film's levels against the substrate's, from where a common vacuum level puts them."}, "search": ["the learned potential PET-MAD, with D3's dispersion, relaxed 48 placings of 3 pairs of endings, and has a work of separation of 3.10 J/m² for this one", "AlN ends, before relaxing and in one cell of its face, in AlN, AlN at 0.9 Å, AlN at 2.7 Å", "Ta₂Ni ends, before relaxing and in one cell of its face, in Ta, Ni at 0.3 Å, Ta at 0.7 Å, Ta at 1.9 Å"], "other_endings": ["in the same DFT with Ta₂Ni ending in Ta, Ta at 1.2 Å, Ni at 1.6 Å, Ta at 1.9 Å, which ranks 0.47 J/m² behind: electron barrier 2.54 eV, hole barrier 3.11 eV, dipole −0.37 eV and work of separation 2.72 J/m², with a bare work function of 3.37 eV for Ta₂Ni and Ta–N nearest across (its joined cell's furthest atom, of Ta, moved 1.67 Å; less sure, for a rearranged joined cell)", "in the same DFT with Ta₂Ni ending in Ni, Ta at 0.3 Å, Ta at 1.6 Å, Ni at 1.9 Å, which ranks 0.69 J/m² behind: electron barrier 2.60 eV, hole barrier 3.05 eV, dipole +0.16 eV and work of separation 2.53 J/m², with a bare work function of 3.97 eV for Ta₂Ni and Ni–N nearest across (its joined cell's furthest atom, of Ni, moved 0.71 Å)"], "bonding": "shortest distance across 2.00 Å (Ta–N, the film's atom first); contacts within 1.17 times their covalent radii and 0.7 Å of both atoms' shortest: Ta–N 7.6 per nm² at 2.00–2.76 Å, Ni–N 1.1 per nm² at 2.00 Å, Ni–Al 4.3 per nm² at 2.40–2.67 Å, Ta–Al 9.7 per nm² at 2.72–3.40 Å", "structure": {"cell_A": [[0.0, 4.972, 0.0], [-18.609, 0.0, 0.0], [0.0, 0.0, 44.8]], "symbols": "Al N Al N Al N Al N Al N Al N Al N Al N Al N Al N Al N Al N Al N Al N Al N Al N Al N Al N Al N Al N Al N Al N Al N Al N Al N Al N Al N Al N Al N Al N Al N Al N Al N Al N Al N Al N Al N Al N Al N Al N Al N Al N Al N Al N Al N Al N Al N Al N Al N Al N Al N Al N Al N Al N Al N Al N Al N Al N Al N Al N Al N Al N Al N Al N Al N Al N Al N Al N Al N Al N Al N Al N Al N Al N Al N Al N Al N Al N Al N Al N Al N Al N Al N Al N Ta Ni Ta Ta Ni Ta Ta Ni Ta Ta Ni Ta Ta Ni Ta Ta Ni Ta Ta Ni Ta Ta Ni Ta Ta Ni Ta Ta Ni Ta Ta Ni Ta Ta Ni Ta Ta Ni Ta Ta Ni Ta Ta Ni Ta Ta Ni Ta Ta Ni Ta Ta Ni Ta Ta Ni Ta Ta Ni Ta Ta Ni Ta Ta Ni Ta Ta Ni Ta Ta Ni Ta Ta Ni Ta Ta Ni Ta Ta Ni Ta Ta Ni Ta", "substrate_atoms": 168, "positions_from_the_learned_potential_A": [[-12.41, 4.84, 7.2], [-12.41, 3.09, 7.01], [-13.96, 2.5, 7.77], [-13.96, 0.6, 7.83], [-13.96, 4.95, 9.68], [-13.96, 3.06, 9.64], [-15.51, 2.49, 10.53], [-15.51, 0.59, 10.53], [-12.41, 4.96, 12.33], [-12.41, 3.07, 12.33], [-13.96, 2.48, 13.22], [-13.96, 0.58, 13.22], [-13.96, 4.96, 15.01], [-13.96, 3.07, 15.01], [-15.51, 2.48, 15.91], [-15.51, 0.58, 15.91], [-12.41, 4.96, 17.7], [-12.41, 3.07, 17.7], [-13.96, 2.48, 18.59], [-13.96, 0.58, 18.59], [-13.93, 4.92, 20.36], [-13.93, 3.03, 20.37], [-15.48, 2.39, 21.18], [-15.49, 0.51, 21.26], [-12.34, 4.85, 23.07], [-12.39, 2.97, 23.04], [-13.94, 2.25, 23.94], [-13.92, 0.39, 23.93], [-9.31, 4.84, 7.2], [-9.31, 3.09, 7.01], [-10.86, 2.5, 7.77], [-10.86, 0.6, 7.83], [-10.86, 4.95, 9.68], [-10.86, 3.06, 9.64], [-12.41, 2.49, 10.53], [-12.41, 0.59, 10.53], [-9.3, 4.96, 12.33], [-9.3, 3.07, 12.33], [-10.86, 2.48, 13.22], [-10.86, 0.58, 13.22], [-10.86, 4.96, 15.01], [-10.86, 3.07, 15.01], [-12.41, 2.48, 15.91], [-12.41, 0.58, 15.91], [-9.3, 4.96, 17.7], [-9.3, 3.07, 17.7], [-10.86, 2.48, 18.59], [-10.86, 0.58, 18.59], [-10.85, 4.97, 20.36], [-10.85, 3.08, 20.39], [-12.39, 2.43, 21.25], [-12.38, 0.53, 21.31], [-9.32, 0.13, 23.04], [-9.33, 3.19, 23.13], [-10.88, 2.49, 24.02], [-10.83, 0.59, 24.1], [-6.21, 4.84, 7.2], [-6.2, 3.09, 7.01], [-7.75, 2.5, 7.77], [-7.76, 0.6, 7.83], [-7.76, 4.95, 9.68], [-7.76, 3.06, 9.64], [-9.31, 2.49, 10.53], [-9.31, 0.59, 10.53], [-6.2, 4.96, 12.33], [-6.2, 3.07, 12.33], [-7.75, 2.48, 13.22], [-7.75, 0.58, 13.22], [-7.75, 4.96, 15.01], [-7.75, 3.07, 15.01], [-9.3, 2.48, 15.91], [-9.3, 0.58, 15.91], [-6.2, 4.96, 17.7], [-6.2, 3.07, 17.7], [-7.75, 2.48, 18.59], [-7.75, 0.58, 18.59], [-7.75, 0.03, 20.37], [-7.77, 3.11, 20.4], [-9.31, 2.54, 21.27], [-9.31, 0.65, 21.29], [-6.26, 0.12, 23.1], [-6.22, 3.2, 23.03], [-7.73, 2.67, 23.97], [-7.82, 0.72, 24.15], [-3.1, 4.84, 7.2], [-3.1, 3.09, 7.01], [-4.65, 2.5, 7.77], [-4.65, 0.6, 7.83], [-4.65, 4.95, 9.68], [-4.65, 3.06, 9.64], [-6.2, 2.49, 10.53], [-6.2, 0.59, 10.53], [-3.1, 4.96, 12.33], [-3.1, 3.07, 12.33], [-4.65, 2.48, 13.22], [-4.65, 0.58, 13.22], [-4.65, 4.96, 15.01], [-4.65, 3.07, 15.01], [-6.2, 2.48, 15.91], [-6.2, 0.58, 15.91], [-3.1, 4.96, 17.7], [-3.1, 3.07, 17.7], [-4.65, 2.48, 18.59], [-4.65, 0.58, 18.59], [-4.67, 0.02, 20.38], [-4.67, 3.1, 20.38], [-6.21, 2.54, 21.25], [-6.24, 0.65, 21.3], [-3.12, 0.06, 23.02], [-3.16, 3.15, 23.05], [-4.7, 2.7, 24.03], [-4.68, 0.77, 23.86], [-0.0, 4.84, 7.2], [-0.0, 3.09, 7.01], [-1.55, 2.5, 7.77], [-1.55, 0.6, 7.83], [-1.55, 4.95, 9.68], [-1.55, 3.06, 9.64], [-3.1, 2.49, 10.53], [-3.1, 0.59, 10.53], [-0.0, 4.96, 12.33], [-0.0, 3.07, 12.33], [-1.55, 2.48, 13.22], [-1.55, 0.58, 13.22], [-1.55, 4.96, 15.01], [-1.55, 3.07, 15.01], [-3.1, 2.48, 15.91], [-3.1, 0.58, 15.91], [-0.0, 4.96, 17.7], [-0.0, 3.07, 17.7], [-1.55, 2.48, 18.59], [-1.55, 0.58, 18.59], [-1.55, 4.96, 20.38], [-1.54, 3.06, 20.42], [-3.13, 2.5, 21.25], [-3.12, 0.61, 21.25], [-0.01, 4.91, 23.13], [-18.56, 2.99, 23.18], [-1.64, 2.45, 23.87], [-1.58, 0.6, 23.87], [-15.51, 4.84, 7.2], [-15.51, 3.09, 7.01], [-17.06, 2.5, 7.77], [-17.06, 0.6, 7.83], [-17.06, 4.95, 9.68], [-17.06, 3.06, 9.64], [-0.0, 2.49, 10.53], [-0.0, 0.59, 10.53], [-15.51, 4.96, 12.33], [-15.51, 3.07, 12.33], [-17.06, 2.48, 13.22], [-17.06, 0.58, 13.22], [-17.06, 4.96, 15.01], [-17.06, 3.07, 15.01], [-18.61, 2.48, 15.91], [-18.61, 0.58, 15.91], [-15.51, 4.96, 17.7], [-15.51, 3.07, 17.7], [-17.06, 2.48, 18.59], [-17.06, 0.58, 18.59], [-17.07, 4.92, 20.37], [-17.06, 3.03, 20.4], [-18.6, 2.43, 21.29], [-18.6, 0.53, 21.32], [-15.48, 4.81, 23.0], [-15.42, 2.93, 22.95], [-16.89, 2.33, 23.87], [-17.01, 0.43, 23.96], [-11.31, 1.82, 37.79], [-10.64, 4.3, 37.67], [-8.48, 0.64, 37.17], [-9.05, 3.02, 36.03], [-11.54, 3.11, 35.67], [-10.86, 0.6, 35.38], [-8.47, 0.65, 34.1], [-7.77, 3.14, 33.77], [-10.27, 3.23, 33.41], [-10.83, 0.65, 32.2], [-8.68, 1.98, 31.84], [-8.0, 4.47, 31.51], [-10.25, 3.24, 30.25], [-9.57, 0.73, 29.91], [-7.42, 2.01, 29.55], [-8.02, 4.36, 28.27], [-10.52, 4.54, 27.96], [-9.82, 2.04, 27.68], [-7.48, 1.73, 26.46], [-11.63, 3.29, 26.13], [-9.35, 4.47, 25.67], [-6.66, 3.07, 37.79], [-5.99, 0.57, 37.67], [-3.82, 1.88, 37.17], [-4.4, 4.26, 36.03], [-6.89, 4.35, 35.67], [-6.21, 1.84, 35.38], [-3.82, 1.9, 34.1], [-3.12, 4.38, 33.77], [-5.62, 4.47, 33.41], [-6.18, 1.89, 32.2], [-4.03, 3.22, 31.84], [-3.34, 0.74, 31.51], [-5.6, 4.43, 30.21], [-4.93, 1.97, 29.89], [-2.77, 3.31, 29.59], [-3.3, 0.71, 28.37], [-5.84, 0.66, 27.96], [-5.18, 3.14, 27.5], [-2.72, 3.28, 26.52], [-6.79, 4.23, 25.88], [-4.47, 0.61, 25.85], [-2.01, 4.31, 37.79], [-1.34, 1.81, 37.67], [-17.78, 3.12, 37.17], [-18.35, 0.54, 36.03], [-2.24, 0.62, 35.67], [-1.56, 3.09, 35.38], [-17.78, 3.14, 34.1], [-17.08, 0.65, 33.77], [-0.96, 0.74, 33.41], [-1.53, 3.14, 32.2], [-17.98, 4.46, 31.84], [-17.3, 1.98, 31.51], [-0.94, 0.79, 30.28], [-0.25, 3.3, 29.92], [-16.71, 4.69, 29.6], [-17.22, 2.12, 28.37], [-1.18, 2.09, 28.03], [-0.42, 4.69, 27.69], [-16.77, 0.0, 26.02], [-1.9, 0.8, 25.82], [-18.54, 2.58, 26.02], [-15.97, 0.58, 37.79], [-15.29, 3.05, 37.67], [-13.13, 4.37, 37.17], [-13.7, 1.78, 36.03], [-16.19, 1.87, 35.67], [-15.52, 4.33, 35.38], [-13.12, 4.38, 34.1], [-12.42, 1.9, 33.77], [-14.92, 1.99, 33.41], [-15.49, 4.38, 32.2], [-13.33, 0.73, 31.84], [-12.65, 3.23, 31.51], [-14.9, 2.1, 30.26], [-14.22, 4.61, 29.93], [-12.06, 0.94, 29.58], [-12.67, 3.38, 28.41], [-15.14, 3.6, 27.97], [-14.41, 1.13, 27.68], [-11.83, 0.88, 26.23], [-15.93, 2.52, 26.06], [-14.02, 4.3, 25.75]], "relaxed_positions_A": [[-12.41, 4.84, 7.2], [-12.41, 3.09, 7.01], [-13.96, 2.5, 7.77], [-13.96, 0.6, 7.83], [-13.96, 4.95, 9.68], [-13.96, 3.06, 9.64], [-15.51, 2.49, 10.53], [-15.51, 0.59, 10.53], [-12.41, 4.96, 12.33], [-12.41, 3.07, 12.33], [-13.96, 2.48, 13.22], [-13.96, 0.58, 13.22], [-13.96, 4.96, 15.01], [-13.96, 3.07, 15.01], [-15.51, 2.48, 15.91], [-15.51, 0.58, 15.91], [-12.41, 4.96, 17.7], [-12.41, 3.07, 17.7], [-13.96, 2.48, 18.59], [-13.96, 0.58, 18.59], [-13.93, 4.92, 20.38], [-13.93, 3.03, 20.36], [-15.48, 2.4, 21.2], [-15.49, 0.51, 21.26], [-12.33, 4.87, 23.13], [-12.39, 2.98, 23.06], [-13.95, 2.28, 23.98], [-13.93, 0.39, 23.97], [-9.31, 4.84, 7.2], [-9.31, 3.09, 7.01], [-10.86, 2.5, 7.77], [-10.86, 0.6, 7.83], [-10.86, 4.95, 9.68], [-10.86, 3.06, 9.64], [-12.41, 2.49, 10.53], [-12.41, 0.59, 10.53], [-9.3, 4.96, 12.33], [-9.3, 3.07, 12.33], [-10.86, 2.48, 13.22], [-10.86, 0.58, 13.22], [-10.86, 4.96, 15.01], [-10.86, 3.07, 15.01], [-12.41, 2.48, 15.91], [-12.41, 0.58, 15.91], [-9.3, 4.96, 17.7], [-9.3, 3.07, 17.7], [-10.86, 2.48, 18.59], [-10.86, 0.58, 18.59], [-10.86, 4.96, 20.38], [-10.85, 3.07, 20.38], [-12.39, 2.43, 21.28], [-12.39, 0.53, 21.31], [-9.31, 0.1, 23.03], [-9.33, 3.17, 23.1], [-10.87, 2.5, 24.08], [-10.8, 0.6, 24.07], [-6.21, 4.84, 7.2], [-6.2, 3.09, 7.01], [-7.75, 2.5, 7.77], [-7.76, 0.6, 7.83], [-7.76, 4.95, 9.68], [-7.76, 3.06, 9.64], [-9.31, 2.49, 10.53], [-9.31, 0.59, 10.53], [-6.2, 4.96, 12.33], [-6.2, 3.07, 12.33], [-7.75, 2.48, 13.22], [-7.75, 0.58, 13.22], [-7.75, 4.96, 15.01], [-7.75, 3.07, 15.01], [-9.3, 2.48, 15.91], [-9.3, 0.58, 15.91], [-6.2, 4.96, 17.7], [-6.2, 3.07, 17.7], [-7.75, 2.48, 18.59], [-7.75, 0.58, 18.59], [-7.75, 0.03, 20.38], [-7.77, 3.1, 20.38], [-9.31, 2.53, 21.29], [-9.31, 0.63, 21.27], [-6.27, 0.12, 23.13], [-6.22, 3.2, 23.04], [-7.75, 2.66, 23.99], [-7.83, 0.72, 24.12], [-3.1, 4.84, 7.2], [-3.1, 3.09, 7.01], [-4.65, 2.5, 7.77], [-4.65, 0.6, 7.83], [-4.65, 4.95, 9.68], [-4.65, 3.06, 9.64], [-6.2, 2.49, 10.53], [-6.2, 0.59, 10.53], [-3.1, 4.96, 12.33], [-3.1, 3.07, 12.33], [-4.65, 2.48, 13.22], [-4.65, 0.58, 13.22], [-4.65, 4.96, 15.01], [-4.65, 3.07, 15.01], [-6.2, 2.48, 15.91], [-6.2, 0.58, 15.91], [-3.1, 4.96, 17.7], [-3.1, 3.07, 17.7], [-4.65, 2.48, 18.59], [-4.65, 0.58, 18.59], [-4.67, 0.02, 20.4], [-4.67, 3.1, 20.37], [-6.21, 2.54, 21.28], [-6.23, 0.64, 21.3], [-3.12, 0.06, 23.06], [-3.16, 3.15, 23.04], [-4.7, 2.72, 24.06], [-4.69, 0.75, 23.89], [-0.0, 4.84, 7.2], [-0.0, 3.09, 7.01], [-1.55, 2.5, 7.77], [-1.55, 0.6, 7.83], [-1.55, 4.95, 9.68], [-1.55, 3.06, 9.64], [-3.1, 2.49, 10.53], [-3.1, 0.59, 10.53], [0.0, 4.96, 12.33], [0.0, 3.07, 12.33], [-1.55, 2.48, 13.22], [-1.55, 0.58, 13.22], [-1.55, 4.96, 15.01], [-1.55, 3.07, 15.01], [-3.1, 2.48, 15.91], [-3.1, 0.58, 15.91], [0.0, 4.96, 17.7], [0.0, 3.07, 17.7], [-1.55, 2.48, 18.59], [-1.55, 0.58, 18.59], [-1.55, 4.97, 20.4], [-1.54, 3.06, 20.41], [-3.13, 2.5, 21.27], [-3.12, 0.61, 21.26], [-0.01, 4.92, 23.15], [-18.57, 3.01, 23.16], [-1.65, 2.48, 23.92], [-1.58, 0.62, 23.87], [-15.51, 4.84, 7.2], [-15.51, 3.09, 7.01], [-17.06, 2.5, 7.77], [-17.06, 0.6, 7.83], [-17.06, 4.95, 9.68], [-17.06, 3.06, 9.64], [-0.0, 2.49, 10.53], [-0.0, 0.59, 10.53], [-15.51, 4.96, 12.33], [-15.51, 3.07, 12.33], [-17.06, 2.48, 13.22], [-17.06, 0.58, 13.22], [-17.06, 4.96, 15.01], [-17.06, 3.07, 15.01], [-18.61, 2.48, 15.91], [-18.61, 0.58, 15.91], [-15.51, 4.96, 17.7], [-15.51, 3.07, 17.7], [-17.06, 2.48, 18.59], [-17.06, 0.58, 18.59], [-17.06, 4.93, 20.39], [-17.06, 3.03, 20.39], [-18.61, 2.44, 21.32], [-18.6, 0.54, 21.32], [-15.47, 4.82, 23.03], [-15.43, 2.94, 22.96], [-16.9, 2.36, 23.91], [-17.0, 0.45, 23.97], [-11.34, 1.83, 37.89], [-10.67, 4.31, 37.77], [-8.5, 0.65, 37.27], [-9.07, 3.03, 36.13], [-11.56, 3.12, 35.77], [-10.89, 0.61, 35.48], [-8.5, 0.66, 34.2], [-7.79, 3.15, 33.87], [-10.29, 3.24, 33.51], [-10.86, 0.66, 32.3], [-8.7, 1.99, 31.94], [-8.02, 4.48, 31.61], [-10.27, 3.3, 30.33], [-9.57, 0.79, 29.99], [-7.44, 2.08, 29.63], [-8.01, 4.44, 28.31], [-10.52, 4.65, 28.08], [-9.81, 2.16, 27.73], [-7.42, 1.83, 26.55], [-11.53, 3.52, 26.18], [-9.42, 4.83, 25.77], [-6.68, 3.08, 37.89], [-6.01, 0.58, 37.77], [-3.85, 1.89, 37.27], [-4.42, 4.27, 36.13], [-6.91, 4.36, 35.77], [-6.23, 1.85, 35.48], [-3.84, 1.91, 34.2], [-3.14, 4.39, 33.87], [-5.64, 4.48, 33.51], [-6.21, 1.9, 32.3], [-4.05, 3.23, 31.94], [-3.37, 0.75, 31.61], [-5.62, 4.47, 30.33], [-4.93, 1.99, 29.99], [-2.81, 3.35, 29.65], [-3.29, 0.75, 28.38], [-5.84, 0.74, 28.1], [-5.18, 3.22, 27.66], [-2.74, 3.31, 26.59], [-6.83, 4.25, 25.92], [-4.55, 0.64, 25.88], [-2.03, 4.32, 37.89], [-1.36, 1.82, 37.77], [-17.8, 3.13, 37.27], [-18.38, 0.55, 36.13], [-2.26, 0.63, 35.77], [-1.58, 3.1, 35.48], [-17.8, 3.15, 34.2], [-17.1, 0.66, 33.87], [-0.99, 0.75, 33.51], [-1.55, 3.15, 32.3], [-18.01, 4.47, 31.94], [-17.33, 1.99, 31.61], [-0.97, 0.82, 30.37], [-0.28, 3.32, 30.0], [-16.73, 4.69, 29.7], [-17.23, 2.12, 28.44], [-1.17, 2.1, 28.12], [-0.43, 4.7, 27.76], [-16.78, 0.07, 26.03], [-1.87, 0.79, 25.84], [-18.57, 2.62, 26.08], [-15.99, 0.59, 37.89], [-15.32, 3.06, 37.77], [-13.15, 4.38, 37.27], [-13.73, 1.79, 36.13], [-16.22, 1.88, 35.77], [-15.54, 4.34, 35.48], [-13.15, 4.39, 34.2], [-12.45, 1.91, 33.87], [-14.95, 2.0, 33.51], [-15.51, 4.39, 32.3], [-13.36, 0.74, 31.94], [-12.67, 3.24, 31.61], [-14.93, 2.15, 30.33], [-14.23, 4.64, 30.02], [-12.07, 0.99, 29.65], [-12.7, 3.44, 28.42], [-15.17, 3.63, 28.05], [-14.48, 1.15, 27.77], [-11.99, 1.11, 26.5], [-15.97, 2.56, 26.12], [-14.04, 4.31, 25.8]], "largest_force_eV_per_A": 0.042}, "run_times": ["structure search with the learned potential PET-MAD and D3 (252 atoms): 541 s on 16 vCPUs (Intel Xeon).", "r²SCAN+rVV10 potentials and edges of a bulk crystal in our DFT code (4 atoms): 4 s on 16 vCPUs (AMD EPYC).", "HSE06 band edges of a bulk crystal in our DFT code (4 atoms): 8 s on 16 vCPUs (Intel Xeon).", "r²SCAN+rVV10 relaxation of a slab in our DFT code, 7 runs (84 to 252 atoms): 88 to 2,966 s each on 16 vCPUs (AMD EPYC, Intel Xeon).", "r²SCAN+rVV10 single point of a slab in our DFT code, 3 runs (252 atoms): 217 to 424 s each on 60 vCPUs (AMD EPYC, Intel Xeon).", "r²SCAN+rVV10 single point of a slab in our DFT code, 4 runs (84 to 168 atoms): 46 to 255 s each on 16 vCPUs (AMD EPYC, Intel Xeon)."]}